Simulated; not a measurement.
{"material": "Fm-3m Al(100) on I-42m Cu₂WS₄(001)", "family": "metals on semiconductors and insulators", "design": {"substrate": "Cu2WS4", "film": "Al", "fit": 1}, "method": "One abrupt interface between two stoichiometric slabs in vacuum, at 0 K, with the film strained to the substrate. Indices are on the axes of each space group's standard setting. Each crystal was relaxed beforehand in r²SCAN+rVV10 in VASP. The learned potential PET-MAD ranked its faces and endings, and with D3 chose the arrangement, and but for magnetic metals and some other magnets set the film's thinning and inner displacements and each slab's far face, which DFT holds as they are. r²SCAN+rVV10 in our DFT code (PAW, 480 eV, dipole correction) relaxed up to 6 Å on each side of the interface, and the same atoms of each slab alone, for up to three pairs of endings. The values are those of the pair with the highest work of separation less the cost of its two cuts, which is the potential's less what the bare slabs gain in DFT. Band edges are those of the unstrained bulk crystals in HSE06, plus any spin–orbit shift from r²SCAN in VASP, lined up by the atoms' potentials in each slab's middle, and followed to the interface along any field there.", "check_against_measurements": {"summary": "The barriers were compared with published measurements on 249 pairs, whatever face was measured and with a pair's two barriers related by its measured gap, and were 0.45 eV off for electrons and 0.53 for holes (root mean square), with the largest misses on wide gaps. Their differences between two substrates under one metal beat predicting none, though for electrons only narrowly without the gaps of over 5 eV, but those between two metals on one substrate didn't: they were 0.44 eV off against 0.38, though 70% of those measured at 0.2 eV or more had the right sign. The works were compared with those of 62 pairs, mostly from liquid drops on ceramics or glass and then raised by 28% (the median by which the solid metals' calculated surface energies exceed their liquids' measured surface tensions), and were 0.76 J/m² too high on average, most of all on nitrides, SiC and diamond, and their differences were worse than predicting none (1.04 against 0.54 J/m²). The dipole is unchecked. Where two metals' barriers were calculated to differ by 0.65 eV or more, the measured difference was typically a third of that, so a ranking of metals is the calculation's, and may not hold in real contacts. The 25 electron barriers that were calculated at 0.6 eV or less, with 1.5 eV or more for holes, were 0.5 eV too low on average. About a fifth of the library was added after this comparison: most of its magnets, ordered alloys and semimetals, every crystal of over 24 atoms, and those with Pr, Nd or a noble gas. Eleven electron barriers with those metals, seven of them Cr's, were then 0.77 eV off, or 0.43 without Cr on BN, which was 2.2 eV too low. Three more were stopped unfinished.", "properties": {"electron barrier": {"bar": "missed, with an error in a change of substrate of 0.63 eV, against a bar of 0.40 and 1.31 for predicting no change", "least_change_taken_as_resolved": "0.65 eV"}, "hole barrier": {"bar": "missed, with an error in a change of substrate of 0.80 eV, against a bar of 0.40 and 1.71 for predicting no change", "least_change_taken_as_resolved": "0.8 eV"}}, "failed": {"a barrier's change between two metals on one substrate": "an error of 0.44 eV, against a bar of 0.40 and 0.38 for predicting no change", "work of separation": "an error in a change of 1.04 J/m², against a bar of 0.45 and 0.54 for predicting no change"}}, "warnings": ["Nothing tests how far the two crystals would react in time, or whether this interface could be grown. Other faces, endings or oxygen contents can give very different values."], "caution": "Some of these results are doubtful; see the notes after them.", "substrate": {"formula": "Cu2WS4", "space_group": "I-42m", "lattice_lengths_A": [5.397, 5.397, 10.104], "face": "(001)", "cells_in_the_ending": 1, "outer_planes_before_relaxing": "S₂, Cu₂W at 1.3 Å, S₂ at 2.6 Å", "on_the_relaxed_bare_face": "each element's outermost atom lies at a depth of 0.0 Å for S, 1.3 Å for W and 1.3 Å for Cu", "hse06_gap_eV": 2.3, "r2scan_rvv10_gap_without_spin_orbit_coupling_eV": 1.61, "spin_orbit_coupling_included": true, "bare_ionisation_energy_eV": 6.33, "bare_electron_affinity_eV": 4.02}, "film": {"formula": "Al", "space_group": "Fm-3m", "lattice_lengths_A": [3.978, 3.978, 3.978], "face": "(100)", "cells_in_the_ending": 1, "outer_planes_before_relaxing": "Al, Al at 2.0 Å", "note": "The lattice lengths are the unstrained crystal's, and the bare levels the strained film's.", "bare_work_function_eV": 4.37}, "fit": "4 cells of Al(100) on 1 of Cu₂WS₄(001), with [01-1] along [100], in 29.1 Å² and 52 atoms; the film is strained by −4.0% and −4.0% in the plane and +4.6% along its normal", "values": {"electron_barrier_eV": 0.6, "hole_barrier_eV": 1.71, "work_of_separation_J_per_m2": 0.49, "shortest_distance_across_A": 2.55, "interface_dipole_eV": -0.25}, "standard_errors": {}, "definitions": {"electron_barrier_eV": "The substrate's conduction edge less the Fermi level.", "hole_barrier_eV": "The Fermi level less the substrate's valence edge.", "work_of_separation_J_per_m2": "The energy to part the interface into two relaxed slabs, with the film still strained.", "shortest_distance_across_A": "The shortest distance between an atom of the substrate and one of the film.", "interface_dipole_eV": "How far joining raises the film's levels against the substrate's, from where a common vacuum level puts them."}, "search": ["the learned potential PET-MAD, with D3's dispersion, relaxed 32 placings, and has a work of separation of 0.70 J/m² for this one", "Cu₂WS₄ ends, before relaxing and in one cell of its face, in S₂, Cu₂W at 1.3 Å, S₂ at 2.6 Å"], "other_endings": [], "bonding": "shortest distance across 2.55 Å (Al–S, the film's atom first); contacts within 1.17 times their covalent radii and 0.7 Å of both atoms' shortest: Al–S 6.9 per nm² at 2.55 Å", "structure": {"cell_A": [[5.397, 0.0, 0.0], [0.0, 5.397, 0.0], [0.0, 0.0, 44.8]], "symbols": "S S Cu Cu W S S S S Cu Cu W S S S S Cu Cu W S S S S Cu Cu W S S Al Al Al Al Al Al Al Al Al Al Al Al Al Al Al Al Al Al Al Al Al Al Al Al", "substrate_atoms": 28, "positions_from_the_learned_potential_A": [[3.99, 3.99, 6.96], [1.41, 1.41, 6.96], [0.0, 2.69, 8.26], [2.7, 0.0, 8.25], [2.7, 2.7, 8.24], [1.41, 3.98, 9.54], [3.98, 1.41, 9.54], [1.29, 1.29, 12.07], [4.11, 4.11, 12.07], [2.7, 0.0, 13.36], [0.0, 2.7, 13.36], [0.0, 0.0, 13.36], [4.11, 1.29, 14.65], [1.29, 4.11, 14.65], [3.99, 3.99, 17.13], [1.41, 1.41, 17.13], [0.0, 2.7, 18.41], [2.7, 0.0, 18.41], [2.7, 2.7, 18.41], [1.41, 3.99, 19.7], [3.99, 1.41, 19.7], [1.3, 1.29, 22.2], [4.11, 4.11, 22.2], [2.71, 0.0, 23.46], [0.01, 2.7, 23.45], [0.01, 0.0, 23.46], [4.09, 1.32, 24.77], [1.33, 4.08, 24.78], [2.7, 5.39, 37.84], [1.35, 1.35, 35.75], [2.7, 5.4, 33.66], [1.34, 1.34, 31.62], [2.7, 5.4, 29.5], [1.43, 1.43, 27.54], [0.0, 5.39, 37.84], [4.05, 1.35, 35.75], [0.0, 5.4, 33.66], [4.05, 1.35, 31.55], [0.0, 5.39, 29.48], [4.13, 1.26, 27.23], [2.7, 2.69, 37.84], [1.35, 4.04, 35.75], [2.7, 2.7, 33.66], [1.35, 4.05, 31.55], [2.7, 2.7, 29.56], [1.26, 4.13, 27.23], [0.0, 2.69, 37.84], [4.05, 4.04, 35.75], [0.0, 2.7, 33.66], [4.06, 4.06, 31.62], [5.39, 2.7, 29.5], [3.96, 3.96, 27.54]], "relaxed_positions_A": [[3.99, 3.99, 6.96], [1.41, 1.41, 6.96], [0.0, 2.69, 8.26], [2.7, 0.0, 8.25], [2.7, 2.7, 8.24], [1.41, 3.98, 9.54], [3.98, 1.41, 9.54], [1.29, 1.29, 12.07], [4.11, 4.11, 12.07], [2.7, 0.0, 13.36], [0.0, 2.7, 13.36], [0.0, 0.0, 13.36], [4.11, 1.29, 14.65], [1.29, 4.11, 14.65], [3.99, 3.99, 17.13], [1.41, 1.41, 17.13], [0.0, 2.7, 18.41], [2.7, 0.0, 18.41], [2.7, 2.7, 18.41], [1.41, 3.99, 19.7], [3.99, 1.41, 19.7], [1.33, 1.32, 22.16], [4.08, 4.08, 22.16], [2.7, -0.0, 23.46], [0.0, 2.7, 23.46], [0.0, -0.0, 23.38], [4.12, 1.28, 24.77], [1.28, 4.12, 24.77], [2.69, 5.39, 37.88], [1.34, 1.34, 35.79], [2.69, 5.39, 33.7], [1.33, 1.33, 31.64], [2.69, 5.39, 29.52], [1.47, 1.47, 27.55], [-0.01, 5.39, 37.88], [4.04, 1.34, 35.79], [-0.01, 5.39, 33.7], [4.04, 1.35, 31.6], [-0.01, 5.39, 29.51], [4.17, 1.22, 27.32], [2.69, 2.69, 37.88], [1.34, 4.04, 35.79], [2.69, 2.69, 33.7], [1.35, 4.04, 31.6], [2.69, 2.69, 29.61], [1.22, 4.17, 27.32], [-0.01, 2.69, 37.88], [4.04, 4.04, 35.79], [-0.01, 2.69, 33.7], [4.05, 4.05, 31.64], [5.39, 2.69, 29.52], [3.92, 3.92, 27.55]], "largest_force_eV_per_A": 0.032}, "notes_on_the_results": {"known_limit": "Against measurements of liquid metals on crystals with a gap, this method's works of separation did worse than predicting no change. They are those of ideal, clean faces, and can be many times the measured ones, above all on diamond, SiC and nitrides. Our DFT code often warns that a k-mesh, which is shifted off Γ, lacks the crystal's symmetry. For 107 bulk crystals with that warning, the HSE06 gaps were within 0.1 eV of VASP's. Its effect on the slabs is untested. "}, "run_times": ["structure search with the learned potential PET-MAD and D3 (52 atoms): 81 s on 16 vCPUs (AMD EPYC).", "r²SCAN+rVV10 potentials and edges of a bulk crystal in our DFT code (7 atoms): 9 s on 16 vCPUs (AMD EPYC).", "HSE06 band edges of a bulk crystal in our DFT code (7 atoms): 12 s on 16 vCPUs (AMD EPYC).", "r²SCAN+rVV10 relaxation of a slab in our DFT code, 3 runs (24 to 52 atoms): 16 to 110 s each on 16 vCPUs (AMD EPYC).", "r²SCAN+rVV10 single point of a slab in our DFT code, 3 runs (24 to 52 atoms): 15 to 207 s each on 16 vCPUs (Intel Xeon)."]}